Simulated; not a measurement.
{"formula": "FrCl4", "space_group": "P1", "property": "relaxed structure and formation energy", "method": {"name": "r²SCAN+rVV10", "program": "dft", "known_error": "On compounds with a large volume per atom in our tests, it missed measured formation enthalpies by 0.06 eV per atom and volumes by 1.7% on average."}, "notes": ["The values with spin–orbit coupling rest on a further run, with no atom moved. All the others leave it out.", "The hull is built from a list of measured and predicted phases of these elements, in the same method. Most of those were relaxed by a learned potential and then loosely by DFT, which in a few left the potential's cell as it was.", "A label such as Fr1 counts that element's sites, in the structure's order.", "The formation energy is relative to bcc Fr (a calculated form, as the solid has never been made) and Cl₂ molecules.", "Nearly all the compounds of Fr from which the hull is built are copies of like elements' compounds, so a missing competing phase is likelier than usual.", "DFT overbinds the Cl₃⁻ ion. In our test of the free ion, Cl⁻ and Cl₂ bind by 1.07 eV in CCSD(T), but by 1.50 in r²SCAN and 1.29 in HSE06. So a crystal that holds it can seem more stable than it is, by about that difference for each ion. In our tests on three salts of Br₃⁻ and I₃⁻, which are measured from the solid halogens, r²SCAN and HSE06 differed by under 0.1 eV, against 0.6 to 0.7 for those of F₃⁻.", "Francium has no stable isotope, so this crystal is radioactive.", "The gap of a halide in r²SCAN+rVV10 is typically 25 to 35% too narrow, by our tests."], "caution": "Some of these results are doubtful; see the notes after them.", "structure": {"cell": {"a": 5.441, "b": 6.985, "c": 9.313, "alpha": 94.45, "beta": 91.87, "gamma": 105.21}, "sites": [["Fr", "1a", 0, 0, 0], ["Fr", "1a", 0.523, 0.5825, 0.4972], ["Cl", "1a", 0.1094, 0.8123, 0.3234], ["Cl", "1a", 0.3312, 0.6082, 0.1182], ["Cl", "1a", 0.5118, 0.0699, 0.3206], ["Cl", "1a", 0.5222, 0.4712, 0.9707], ["Cl", "1a", 0.4902, 0.9835, 0.7528], ["Cl", "1a", 0.7773, 0.2922, 0.7428], ["Cl", "1a", 0.8751, 0.2949, 0.3095], ["Cl", "1a", 1.0467, 0.6034, 0.7378]], "relaxed_in": "r²SCAN+rVV10", "before_relaxation": {"source": "a guess, made by putting other elements into another crystal's structure, with its cell estimated from like compounds, by learned potentials and a fit to DFT's volumes", "space_group": "P1", "cell": {"a": 5.637, "b": 7.281, "c": 9.226, "alpha": 97.05, "beta": 90.68, "gamma": 103.78}, "sites": [["Fr", "1a", 0, 0, 0], ["Fr", "1a", 0.457, 0.6102, 0.4867], ["Cl", "1a", 0.0056, 0.8202, 0.3333], ["Cl", "1a", 0.2296, 0.6054, 0.1216], ["Cl", "1a", 0.4164, 0.0841, 0.3221], ["Cl", "1a", 0.4281, 0.4531, 0.9655], ["Cl", "1a", 0.4832, 0.9428, 0.7891], ["Cl", "1a", 0.7334, 0.2611, 0.7404], ["Cl", "1a", 0.767, 0.2962, 0.2929], ["Cl", "1a", 0.9508, 0.5664, 0.7051]]}}, "values": {"formation_energy_eV_per_atom": -1.065, "energy_above_hull_meV_per_atom": 23, "band_gap_eV": 2.43, "gap_is_direct": true, "least_direct_gap_eV": 2.43, "density_g_per_cm3": 3.56, "volume_Å3_per_atom": 34.0, "magnetic_order": "none", "formation_energy_with_spin_orbit_eV_per_atom": -1.065, "band_gap_with_spin_orbit_eV": 2.42, "least_direct_gap_with_spin_orbit_eV": 2.42, "dimensions_of_bonding": 3, "is_polar": true, "nearest_neighbours_Å": {"Cl–Cl": 2.07, "Fr–Cl": 3.47}, "neighbours": {"Fr1": "13 Cl at 3.47 to 4.20 Å [1 more Cl at 4.72 Å]", "Fr2": "11 Cl at 3.50 to 3.91 Å [1 more Cl at 4.54 Å]", "Cl1": "2 Cl at 2.44 and 2.79 Å (83° apart) and 3 Fr (1 at 3.47, 1 at 3.51 and 1 at 3.66 Å)", "Cl2": "2 Cl at 2.07 and 2.79 Å (176° apart) and 4 Fr at 3.68 to 4.20 Å", "Cl3": "2 Cl at 2.19 and 2.44 Å (178° apart) and 4 Fr at 3.81 to 4.14 Å", "Cl4": "1 Cl at 2.07 Å and 2 Fr at 3.78 and 3.90 Å", "Cl5, Cl7 and Cl8": "1 Cl at 2.19 to 2.32 Å and 3 Fr at 3.50 to 3.85 Å", "Cl6": "2 Cl at 2.29 and 2.32 Å (177° apart) and 2 Fr at 3.64 Å"}, "lowest_mixture_of_other_formulas": [{"formula": "FrCl5", "space_group": "C2/m", "share_of_atoms": 0.6, "formation_energy_eV_per_atom": -0.95, "structure_is_by_analogy": true}, {"formula": "FrCl3", "space_group": "Pnma", "share_of_atoms": 0.4, "formation_energy_eV_per_atom": -1.294, "structure_is_by_analogy": true}], "energy_above_that_mixture_meV_per_atom": 23}, "notes_on_the_results": {"notes": ["DFT reaches this structure both by itself and after a learned potential has taken the relaxation's first steps. No distortion of lower symmetry was looked for, except any that an order of spins or orbitals brings, so the crystal may be unstable against one.", "The crystal's relaxation moved far from the starting structure.", "Another structure of this formula, one built by analogy with a form of CsI₄, in space group P2_1/c, lies 8 meV per atom below the crystal. That structure has a formation energy of −1.074 eV per atom and 32.3 Å³ per atom, and is listed with 20 atoms in its primitive cell. On its own mesh of k-points, that structure's gap is 2.8 eV in r²SCAN+rVV10.", "No moments survive from a start with parallel spins.", "The band gap is direct, at the zone-boundary point k = (0.5, 0, −0.5). The valence bands are as high at a point near k = (0.33, 0.17, 0.42), to within 0.01 eV. Here k is in the reciprocal axes of the conventional cell."]}, "run_times": {"relaxation_and_ground_state": ["The learned potential PET-MAD, first guess at the structure, which DFT may not use (10 atoms): 17 s on 4 vCPUs (AMD EPYC).", "r²SCAN+rVV10 single point, 2 runs (10 atoms): 16 s (120 k-points) and 51 s (32 k-points, spin-polarised) on 16 vCPUs.", "r²SCAN+rVV10 single point, 2 runs (10 atoms, 24 k-points): 81 s and 2.5 min (spin-polarised) on 4 vCPUs (Intel Xeon).", "r²SCAN+rVV10 relaxation, 2 runs (10 atoms): 3.0 min (24 k-points, 10 steps) and 5.5 min (32 k-points, 18 steps) on 16 vCPUs (Intel Xeon).", "r²SCAN+rVV10 single point with band energies, 2 runs (10 atoms, 32 k-points): 18 s (bands at 110 k-points) and 30 s (bands at 85 k-points) on 16 vCPUs.", "r²SCAN+rVV10+SOC single point with band energies (10 atoms, 24 k-points, bands at 12 k-points): 26 s on 16 vCPUs (AMD EPYC).", "Together these used 3.2 vCPU-hours."]}}